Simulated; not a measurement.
{"material": "Fm-3m ZrN(100) on P4₂/nmc Zn₃P₂(001)", "family": "metals on semiconductors and insulators", "design": {"substrate": "Zn3P2", "film": "ZrN", "fit": 1}, "method": "One abrupt interface between two stoichiometric slabs in vacuum, at 0 K, with the film strained to the substrate. Indices are on the axes of each space group's standard setting. Each crystal was relaxed beforehand in r²SCAN+rVV10 in VASP. The learned potential PET-MAD ranked its faces and endings, and with D3 chose the arrangement, and but for magnetic metals and some other magnets set the film's thinning and inner displacements and each slab's far face, which DFT holds as they are. r²SCAN+rVV10 in our DFT code (PAW, 480 eV, dipole correction) relaxed up to 6 Å on each side of the interface, and the same atoms of each slab alone, for up to three pairs of endings. The values are those of the pair with the highest work of separation less the cost of its two cuts, which is the potential's less what the bare slabs gain in DFT. Band edges are those of the unstrained bulk crystals in HSE06, plus any spin–orbit shift from r²SCAN in VASP, lined up by the atoms' potentials in each slab's middle, and followed to the interface along any field there.", "check_against_measurements": {"summary": "The barriers were compared with published measurements on 249 pairs, whatever face was measured and with a pair's two barriers related by its measured gap, and were 0.45 eV off for electrons and 0.53 for holes (root mean square), with the largest misses on wide gaps. Their differences between two substrates under one metal beat predicting none, though for electrons only narrowly without the gaps of over 5 eV, but those between two metals on one substrate didn't: they were 0.44 eV off against 0.38, though 70% of those measured at 0.2 eV or more had the right sign. The works were compared with those of 62 pairs, mostly from liquid drops on ceramics or glass and then raised by 28% (the median by which the solid metals' calculated surface energies exceed their liquids' measured surface tensions), and were 0.76 J/m² too high on average, most of all on nitrides, SiC and diamond, and their differences were worse than predicting none (1.04 against 0.54 J/m²). The dipole is unchecked. Where two metals' barriers were calculated to differ by 0.65 eV or more, the measured difference was typically a third of that, so a ranking of metals is the calculation's, and may not hold in real contacts. The 25 electron barriers that were calculated at 0.6 eV or less, with 1.5 eV or more for holes, were 0.5 eV too low on average. About a fifth of the library was added after this comparison: most of its magnets, ordered alloys and semimetals, every crystal of over 24 atoms, and those with Pr, Nd or a noble gas. Eleven electron barriers with those metals, seven of them Cr's, were then 0.77 eV off, or 0.43 without Cr on BN, which was 2.2 eV too low. Three more were stopped unfinished.", "properties": {"electron barrier": {"bar": "missed, with an error in a change of substrate of 0.63 eV, against a bar of 0.40 and 1.31 for predicting no change", "least_change_taken_as_resolved": "0.65 eV"}, "hole barrier": {"bar": "missed, with an error in a change of substrate of 0.80 eV, against a bar of 0.40 and 1.71 for predicting no change", "least_change_taken_as_resolved": "0.8 eV"}}, "failed": {"a barrier's change between two metals on one substrate": "an error of 0.44 eV, against a bar of 0.40 and 0.38 for predicting no change", "work of separation": "an error in a change of 1.04 J/m², against a bar of 0.45 and 0.54 for predicting no change"}}, "known_limit": "Against measurements of liquid metals on crystals with a gap, this method's works of separation did worse than predicting no change. They are those of ideal, clean faces, and can be many times the measured ones, above all on diamond, SiC and nitrides.", "warnings": ["Only those faces of Zn₃P₂ that have small cells were tried, so it may have one of lower energy.", "Nothing tests how far the two crystals would react in time, or whether this interface could be grown. Other faces, endings or oxygen contents can give very different values."], "caution": "Some of these results are doubtful; see the notes after them.", "substrate": {"formula": "Zn3P2", "space_group": "P4_2/nmc", "lattice_lengths_A": [7.996, 7.996, 11.306], "face": "(001)", "cells_in_the_ending": 1, "outer_planes_before_relaxing": "Zn₂, P₂ at 1.2 Å, Zn₄ at 2.7 Å (the cut goes through a plane of P₄, and leaves it partly filled, with P₂)", "on_the_relaxed_bare_face": "each element's outermost atom lies at a depth of 0.0 Å for Zn and 0.6 Å for P", "hse06_gap_eV": 1.17, "r2scan_rvv10_gap_without_spin_orbit_coupling_eV": 0.67, "spin_orbit_coupling_included": true, "bare_ionisation_energy_eV": 3.24, "bare_electron_affinity_eV": 2.07}, "film": {"formula": "ZrN", "space_group": "Fm-3m", "lattice_lengths_A": [4.58, 4.58, 4.58], "face": "(100)", "cells_in_the_ending": 1, "outer_planes_before_relaxing": "ZrN, ZrN at 2.3 Å", "on_the_relaxed_bare_face": "each element's outermost atom lies at a depth of 0.0 Å for N and 0.2 Å for Zr", "note": "The lattice lengths are the unstrained crystal's, and the bare levels the strained film's.", "bare_work_function_eV": 2.19}, "fit": "13 cells of ZrN(100) on 2 of Zn₃P₂(001), with [05-1] along [110], in 127.9 Å² and 316 atoms; the film is strained by −3.2% and −3.2% in the plane and +1.1% along its normal", "values": {"electron_barrier_eV": 0.88, "hole_barrier_eV": 0.29, "work_of_separation_J_per_m2": 1.16, "shortest_distance_across_A": 2.3, "interface_dipole_eV": -0.77}, "standard_errors": {"electron_barrier_eV": 0.2, "hole_barrier_eV": 0.2, "interface_dipole_eV": 0.2}, "definitions": {"electron_barrier_eV": "The substrate's conduction edge less the Fermi level.", "hole_barrier_eV": "The Fermi level less the substrate's valence edge.", "work_of_separation_J_per_m2": "The energy to part the interface into two relaxed slabs, with the film still strained.", "shortest_distance_across_A": "The shortest distance between an atom of the substrate and one of the film.", "interface_dipole_eV": "How far joining raises the film's levels against the substrate's, from where a common vacuum level puts them.", "standard_errors": "Rough allowances for tied endings, a field in a slab, charge in r²SCAN's bands or a semimetal's gap on the k-mesh. They aren't statistical, and leave out the method's own error."}, "search": ["the learned potential PET-MAD, with D3's dispersion, relaxed 32 placings of 2 pairs of endings, and has a work of separation of 1.10 J/m² for this one", "Zn₃P₂ ends, before relaxing and in one cell of its face, in Zn₂, P₂ at 1.2 Å, Zn₄ at 2.7 Å (the cut goes through a plane of P₄, and leaves it partly filled, with P₂)", "ZrN ends, before relaxing and in one cell of its face, in ZrN, ZrN at 2.3 Å"], "other_endings": ["in the same DFT with Zn₃P₂ ending in P₂, Zn₂ at 1.2 Å, Zn₄ at 1.6 Å, P₄ at 2.9 Å (the cut goes through a plane of P₄, and leaves it partly filled, with P₂), which ranks 0.09 J/m² behind: electron barrier 0.55 eV, hole barrier 0.62 eV, dipole −1.84 eV and work of separation 1.04 J/m², with a bare ionisation energy of 4.65 eV for Zn₃P₂ and Zr–P nearest across (its joined cell's furthest atom, of Zn, moved 3.52 Å; less sure, for a rearranged joined cell, a rearranged bare slab and the start of a reaction or of mixing)"], "bonding": "shortest distance across 2.30 Å (N–Zn, the film's atom first); contacts within 1.17 times their covalent radii and 0.7 Å of both atoms' shortest: Zr–P 5.5 per nm² at 2.65–2.87 Å, Zr–Zn 5.5 per nm² at 2.86–3.34 Å", "structure": {"cell_A": [[7.996, 7.996, 0.0], [-7.996, 7.996, 0.0], [0.0, 0.0, 50.4]], "symbols": "Zn Zn P P Zn Zn Zn Zn P P P P Zn Zn Zn Zn Zn Zn P P P P Zn Zn Zn Zn Zn Zn P P P P Zn Zn Zn Zn Zn Zn P P P P Zn Zn Zn Zn Zn Zn P P P P Zn Zn Zn Zn Zn Zn P P P P Zn Zn Zn Zn Zn Zn P P P P Zn Zn Zn Zn P P Zn Zn Zn Zn P P Zn Zn Zn Zn P P P P Zn Zn Zn Zn Zn Zn P P P P Zn Zn Zn Zn Zn Zn P P P P Zn Zn Zn Zn Zn Zn P P P P Zn Zn Zn Zn Zn Zn P P P P Zn Zn Zn Zn Zn Zn P P P P Zn Zn Zn Zn Zn Zn P P P P Zn Zn Zn Zn P P Zn Zn Zr N Zr N Zr N Zr N Zr N Zr N Zr N Zr N Zr N Zr N Zr N Zr N Zr N Zr N Zr N Zr N Zr N Zr N Zr N Zr N Zr N Zr N Zr N Zr N Zr N Zr N Zr N Zr N Zr N Zr N Zr N Zr N Zr N Zr N Zr N Zr N Zr N Zr N Zr N Zr N Zr N Zr N Zr N Zr N Zr N Zr N Zr N Zr N Zr N Zr N Zr N Zr N Zr N Zr N Zr N Zr N Zr N Zr N Zr N Zr N Zr N Zr N Zr N Zr N Zr N Zr N Zr N Zr N Zr N Zr N Zr N Zr N Zr N Zr N Zr N Zr N Zr N Zr N", "substrate_atoms": 160, "positions_from_the_learned_potential_A": [[3.96, 5.95, 6.54], [-4.04, 10.05, 6.54], [-3.98, 8.0, 7.18], [3.98, 4.0, 7.45], [-5.61, 8.01, 8.87], [-2.36, 7.99, 8.88], [-2.37, 11.99, 9.17], [2.35, 4.0, 9.18], [-1.95, 9.93, 10.06], [-6.04, 9.93, 10.06], [1.97, 6.07, 10.05], [6.05, 6.06, 10.05], [4.01, 5.79, 11.29], [-4.0, 10.2, 11.3], [-0.0, 2.27, 11.33], [0.01, 5.72, 11.31], [-1.97, 7.98, 11.76], [-6.02, 7.98, 11.77], [-4.0, 8.0, 12.83], [4.0, 4.0, 12.85], [0.0, 0.0, 12.92], [0.0, 4.0, 12.94], [-2.02, 11.99, 14.06], [2.02, 4.0, 14.06], [-4.0, 9.74, 14.41], [4.0, 6.26, 14.41], [-0.0, 6.26, 14.51], [0.0, 1.74, 14.51], [-2.03, 10.03, 15.71], [2.03, 2.03, 15.71], [2.03, 5.97, 15.71], [5.97, 5.97, 15.71], [-1.74, 8.0, 16.92], [-6.26, 8.0, 16.92], [1.74, 4.0, 17.02], [-1.74, 11.99, 17.02], [4.0, 5.97, 17.37], [-4.0, 10.02, 17.37], [-4.0, 8.0, 18.49], [0.0, 0.0, 18.5], [4.0, 4.0, 18.58], [0.0, 4.0, 18.59], [0.0, 6.02, 19.71], [-0.0, 1.97, 19.71], [-5.74, 8.0, 20.06], [-2.26, 8.0, 20.06], [-2.26, 11.99, 20.16], [2.26, 4.0, 20.16], [-1.97, 9.96, 21.37], [1.97, 1.97, 21.37], [1.97, 6.03, 21.37], [6.03, 6.03, 21.37], [4.0, 5.74, 22.57], [-4.0, 10.26, 22.57], [-0.0, 2.26, 22.67], [0.0, 5.74, 22.67], [-1.97, 8.0, 23.02], [-6.02, 8.0, 23.02], [-4.0, 8.0, 24.14], [3.98, 3.99, 24.14], [-0.0, 0.01, 24.27], [0.08, 3.98, 24.21], [-2.05, 11.86, 25.31], [2.06, 3.97, 25.45], [-4.06, 9.55, 25.89], [3.91, 6.36, 25.81], [0.02, 6.19, 25.77], [0.11, 1.84, 25.81], [-2.03, 10.07, 27.04], [2.09, 2.14, 27.18], [2.0, 5.95, 27.04], [-2.13, 13.78, 26.95], [-1.76, 7.88, 27.81], [-6.4, 7.96, 27.82], [2.23, 4.18, 28.66], [-2.81, 11.76, 28.57], [-0.03, 15.81, 29.47], [0.07, 4.1, 29.69], [4.05, 5.39, 30.02], [-0.67, 1.99, 29.14], [-4.04, 5.95, 6.54], [3.96, 10.05, 6.54], [4.02, 8.0, 7.18], [3.98, 12.0, 7.45], [2.39, 8.01, 8.87], [5.63, 7.99, 8.88], [-2.37, 3.99, 9.17], [2.35, 11.99, 9.18], [6.04, 9.93, 10.06], [1.95, 9.93, 10.06], [-6.03, 6.07, 10.05], [-1.95, 6.06, 10.05], [-3.99, 5.79, 11.29], [4.0, 10.2, 11.3], [-0.0, 10.26, 11.33], [0.01, 13.71, 11.31], [6.02, 7.98, 11.76], [1.97, 7.98, 11.77], [4.0, 8.0, 12.83], [4.0, 11.99, 12.85], [0.0, 8.0, 12.92], [0.0, 11.99, 12.94], [-2.02, 4.0, 14.06], [2.02, 11.99, 14.06], [4.0, 9.74, 14.41], [-4.0, 6.26, 14.41], [0.0, 14.25, 14.51], [-0.0, 9.73, 14.51], [-2.03, 2.03, 15.71], [2.03, 10.03, 15.71], [2.03, 13.96, 15.71], [-2.03, 5.97, 15.71], [6.26, 8.0, 16.92], [1.74, 8.0, 16.92], [1.74, 11.99, 17.02], [-1.74, 4.0, 17.02], [-4.0, 5.97, 17.37], [4.0, 10.02, 17.37], [4.0, 8.0, 18.49], [0.0, 8.0, 18.5], [4.0, 11.99, 18.58], [0.0, 11.99, 18.59], [-0.0, 14.02, 19.71], [0.0, 9.97, 19.71], [2.26, 8.0, 20.06], [5.74, 8.0, 20.06], [-2.26, 4.0, 20.16], [2.26, 11.99, 20.16], [6.03, 9.96, 21.37], [1.97, 9.96, 21.37], [-6.03, 6.03, 21.37], [-1.97, 6.03, 21.37], [-4.0, 5.74, 22.57], [4.0, 10.26, 22.57], [0.0, 10.25, 22.67], [-0.0, 13.73, 22.67], [6.02, 8.0, 23.02], [1.97, 8.0, 23.02], [4.0, 8.0, 24.14], [4.0, 11.95, 24.11], [-0.0, 8.02, 24.24], [-0.02, 11.97, 24.21], [-1.98, 4.0, 25.2], [2.02, 11.95, 25.29], [3.97, 9.69, 25.78], [-4.1, 6.18, 25.58], [-0.05, 14.13, 25.76], [0.07, 9.8, 25.82], [-2.01, 2.1, 26.99], [2.07, 9.97, 27.1], [2.03, 13.91, 26.9], [-2.13, 5.91, 26.78], [6.28, 7.92, 27.66], [1.48, 7.94, 28.12], [1.62, 11.99, 28.08], [-1.62, 4.21, 28.15], [-0.35, 7.87, 29.63], [0.06, 12.27, 29.68], [-1.58, 13.96, 29.37], [-0.84, 10.15, 29.31], [-2.47, 7.04, 43.63], [-3.7, 5.2, 43.86], [-0.63, 5.81, 41.42], [-2.47, 7.04, 41.45], [-2.47, 7.04, 39.12], [-1.24, 8.89, 39.12], [-0.63, 5.81, 36.81], [-2.47, 7.04, 36.81], [-2.45, 7.04, 34.5], [-0.62, 5.81, 34.46], [-0.61, 5.82, 31.7], [-2.47, 7.02, 32.12], [-0.01, 10.73, 43.63], [-1.24, 8.89, 43.86], [1.83, 9.5, 41.42], [-0.01, 10.73, 41.45], [-0.01, 10.73, 39.12], [1.22, 12.58, 39.12], [1.83, 9.5, 36.81], [-0.01, 10.73, 36.81], [-0.04, 10.74, 34.51], [1.82, 9.5, 34.45], [1.83, 9.5, 32.26], [-0.03, 10.7, 32.29], [-3.09, 10.12, 43.63], [-4.31, 8.27, 43.86], [-1.24, 8.89, 41.42], [-3.09, 10.12, 41.45], [-3.09, 10.12, 39.12], [-1.86, 11.96, 39.12], [-1.24, 8.89, 36.81], [-3.09, 10.12, 36.81], [-3.07, 10.13, 34.48], [-1.23, 8.88, 34.42], [-1.22, 8.85, 32.12], [-3.07, 10.11, 32.12], [-5.55, 6.43, 43.63], [1.22, 12.58, 43.86], [-3.7, 5.2, 41.42], [-5.55, 6.43, 41.45], [-5.55, 6.43, 39.12], [-4.32, 8.27, 39.12], [-3.7, 5.2, 36.81], [-5.55, 6.43, 36.81], [-5.57, 6.43, 34.5], [-3.7, 5.2, 34.46], [-3.71, 5.2, 32.3], [-5.55, 6.44, 32.08], [-0.62, 13.81, 43.63], [-1.85, 11.96, 43.86], [1.22, 12.58, 41.42], [-0.63, 13.81, 41.45], [-0.63, 13.81, 39.12], [-7.39, 7.66, 39.12], [1.22, 12.58, 36.81], [-0.63, 13.81, 36.81], [-0.64, 13.8, 34.49], [1.2, 12.58, 34.43], [1.2, 12.57, 32.13], [-0.64, 13.81, 32.29], [4.3, 5.2, 43.63], [3.07, 3.35, 43.86], [-1.86, 11.96, 41.42], [4.3, 5.2, 41.45], [4.3, 5.2, 39.12], [5.53, 7.04, 39.12], [-1.86, 11.96, 36.81], [4.3, 5.2, 36.81], [4.32, 5.18, 34.48], [-1.85, 11.96, 34.46], [-1.79, 11.95, 31.7], [4.36, 5.14, 32.24], [1.22, 4.58, 43.63], [-0.01, 2.74, 43.86], [3.06, 3.35, 41.42], [1.22, 4.58, 41.45], [1.22, 4.58, 39.12], [2.45, 6.43, 39.12], [3.07, 3.35, 36.81], [1.22, 4.58, 36.81], [1.21, 4.59, 34.51], [3.07, 3.36, 34.39], [3.08, 3.35, 32.14], [1.22, 4.62, 32.31], [-6.16, 9.5, 43.63], [-7.39, 7.66, 43.86], [-4.32, 8.27, 41.42], [-6.16, 9.5, 41.45], [-6.16, 9.5, 39.12], [3.07, 3.35, 39.12], [-4.32, 8.27, 36.81], [-6.16, 9.5, 36.81], [-6.17, 9.51, 34.5], [-4.31, 8.28, 34.44], [-4.32, 8.27, 32.28], [-6.16, 9.51, 32.11], [6.76, 8.89, 43.63], [5.53, 7.04, 43.86], [-7.39, 7.66, 41.42], [6.76, 8.89, 41.45], [6.76, 8.89, 39.12], [-0.01, 2.74, 39.12], [-7.39, 7.66, 36.81], [6.76, 8.89, 36.81], [6.76, 8.89, 34.51], [-7.4, 7.66, 34.43], [-7.4, 7.67, 32.11], [6.73, 8.92, 32.22], [3.68, 8.27, 43.63], [2.45, 6.43, 43.86], [5.52, 7.04, 41.42], [3.68, 8.27, 41.45], [3.68, 8.27, 39.12], [4.91, 10.12, 39.12], [5.53, 7.04, 36.81], [3.68, 8.27, 36.81], [3.69, 8.26, 34.51], [5.53, 7.04, 34.4], [5.52, 7.05, 32.06], [3.68, 8.3, 32.14], [0.61, 7.66, 43.63], [-0.62, 5.81, 43.86], [2.45, 6.43, 41.42], [0.61, 7.66, 41.45], [0.6, 7.66, 39.12], [1.83, 9.5, 39.12], [2.45, 6.43, 36.81], [0.6, 7.66, 36.81], [0.6, 7.63, 34.53], [2.47, 6.42, 34.42], [2.44, 6.44, 32.18], [0.63, 7.61, 32.31], [-1.86, 3.97, 43.63], [4.91, 10.12, 43.86], [-0.01, 2.74, 41.42], [-1.86, 3.97, 41.45], [-1.86, 3.97, 39.12], [-0.63, 5.81, 39.12], [-0.01, 2.74, 36.81], [-1.86, 3.97, 36.81], [-1.84, 3.99, 34.51], [-0.01, 2.75, 34.42], [-0.02, 2.78, 32.11], [-1.88, 4.01, 32.2], [3.07, 11.35, 43.63], [1.84, 9.5, 43.86], [4.91, 10.12, 41.42], [3.07, 11.35, 41.45], [3.07, 11.35, 39.12], [-3.7, 5.2, 39.12], [4.91, 10.12, 36.81], [3.07, 11.35, 36.81], [3.05, 11.35, 34.51], [4.91, 10.13, 34.46], [4.89, 10.13, 32.3], [3.06, 11.35, 32.08]], "relaxed_positions_A": [[3.96, 5.95, 6.54], [-4.04, 10.05, 6.54], [-3.98, 8.0, 7.18], [3.98, 4.0, 7.45], [-5.61, 8.01, 8.87], [-2.36, 7.99, 8.88], [-2.37, 11.99, 9.17], [2.35, 4.0, 9.18], [-1.95, 9.93, 10.06], [-6.04, 9.93, 10.06], [1.97, 6.07, 10.05], [6.05, 6.06, 10.05], [4.01, 5.79, 11.29], [-4.0, 10.2, 11.3], [-0.0, 2.27, 11.33], [0.01, 5.72, 11.31], [-1.97, 7.98, 11.76], [-6.02, 7.98, 11.77], [-4.0, 8.0, 12.83], [4.0, 4.0, 12.85], [0.0, 0.0, 12.92], [0.0, 4.0, 12.94], [-2.02, 11.99, 14.06], [2.02, 4.0, 14.06], [-4.0, 9.74, 14.41], [4.0, 6.26, 14.41], [0.0, 6.26, 14.51], [0.0, 1.74, 14.51], [-2.03, 10.03, 15.71], [2.03, 2.03, 15.71], [2.03, 5.97, 15.71], [5.97, 5.97, 15.71], [-1.74, 8.0, 16.92], [-6.26, 8.0, 16.92], [1.74, 4.0, 17.02], [-1.74, 11.99, 17.02], [4.0, 5.97, 17.37], [-4.0, 10.02, 17.37], [-4.0, 8.0, 18.49], [0.0, 0.0, 18.5], [4.0, 4.0, 18.58], [0.0, 4.0, 18.59], [0.0, 6.02, 19.71], [0.0, 1.97, 19.71], [-5.74, 8.0, 20.06], [-2.26, 8.0, 20.06], [-2.26, 11.99, 20.16], [2.26, 4.0, 20.16], [-1.97, 9.96, 21.37], [1.97, 1.97, 21.37], [1.97, 6.03, 21.37], [6.03, 6.03, 21.37], [4.0, 5.74, 22.57], [-4.0, 10.26, 22.57], [0.0, 2.26, 22.67], [0.0, 5.74, 22.67], [-1.97, 8.0, 23.02], [-6.02, 8.0, 23.02], [-4.0, 8.0, 24.14], [3.99, 3.98, 24.14], [-0.0, 0.02, 24.27], [0.08, 3.98, 24.22], [-2.04, 11.87, 25.31], [2.08, 3.97, 25.44], [-4.07, 9.52, 25.92], [3.9, 6.4, 25.84], [0.01, 6.19, 25.78], [0.12, 1.85, 25.82], [-2.04, 10.05, 27.06], [2.09, 2.13, 27.22], [1.99, 5.94, 27.05], [-2.13, 13.77, 26.96], [-1.65, 7.88, 27.88], [-6.45, 7.97, 27.9], [2.12, 4.19, 28.66], [-2.83, 11.73, 28.57], [-0.11, 15.85, 29.56], [-0.02, 4.14, 29.73], [4.04, 5.38, 30.04], [-0.79, 2.01, 29.2], [-4.04, 5.95, 6.54], [3.96, 10.05, 6.54], [4.02, 8.0, 7.18], [3.98, 12.0, 7.45], [2.39, 8.01, 8.87], [5.63, 7.99, 8.88], [-2.37, 3.99, 9.17], [2.35, 11.99, 9.18], [6.04, 9.93, 10.06], [1.95, 9.93, 10.06], [-6.03, 6.07, 10.05], [-1.95, 6.06, 10.05], [-3.99, 5.79, 11.29], [4.0, 10.2, 11.3], [-0.0, 10.26, 11.33], [0.01, 13.71, 11.31], [6.02, 7.98, 11.76], [1.97, 7.98, 11.77], [4.0, 8.0, 12.83], [4.0, 11.99, 12.85], [0.0, 8.0, 12.92], [0.0, 11.99, 12.94], [-2.02, 4.0, 14.06], [2.02, 11.99, 14.06], [4.0, 9.74, 14.41], [-4.0, 6.26, 14.41], [0.0, 14.25, 14.51], [0.0, 9.73, 14.51], [-2.03, 2.03, 15.71], [2.03, 10.03, 15.71], [2.03, 13.96, 15.71], [-2.03, 5.97, 15.71], [6.26, 8.0, 16.92], [1.74, 8.0, 16.92], [1.74, 11.99, 17.02], [-1.74, 4.0, 17.02], [-4.0, 5.97, 17.37], [4.0, 10.02, 17.37], [4.0, 8.0, 18.49], [0.0, 8.0, 18.5], [4.0, 11.99, 18.58], [0.0, 11.99, 18.59], [0.0, 14.02, 19.71], [0.0, 9.97, 19.71], [2.26, 8.0, 20.06], [5.74, 8.0, 20.06], [-2.26, 4.0, 20.16], [2.26, 11.99, 20.16], [6.03, 9.96, 21.37], [1.97, 9.96, 21.37], [-6.03, 6.03, 21.37], [-1.97, 6.03, 21.37], [-4.0, 5.74, 22.57], [4.0, 10.26, 22.57], [0.0, 10.25, 22.67], [0.0, 13.73, 22.67], [6.02, 8.0, 23.02], [1.97, 8.0, 23.02], [4.0, 8.0, 24.14], [4.0, 11.95, 24.13], [-0.0, 8.02, 24.25], [0.01, 11.97, 24.22], [-1.98, 4.02, 25.19], [2.02, 11.96, 25.31], [3.94, 9.71, 25.75], [-4.1, 6.19, 25.6], [-0.05, 14.13, 25.76], [0.06, 9.8, 25.82], [-2.03, 2.08, 26.97], [2.06, 9.96, 27.11], [2.02, 13.94, 26.93], [-2.15, 5.95, 26.82], [6.28, 7.91, 27.65], [1.49, 7.93, 28.13], [1.64, 11.99, 28.08], [-1.66, 4.18, 28.11], [-0.25, 7.86, 29.72], [0.1, 12.24, 29.72], [-1.57, 13.9, 29.36], [-0.92, 10.15, 29.4], [-2.45, 7.06, 43.67], [-3.68, 5.21, 43.9], [-0.6, 5.83, 41.46], [-2.45, 7.06, 41.49], [-2.45, 7.06, 39.16], [-1.22, 8.9, 39.16], [-0.6, 5.83, 36.84], [-2.45, 7.06, 36.84], [-2.42, 7.06, 34.55], [-0.61, 5.83, 34.48], [-0.58, 5.85, 31.74], [-2.45, 7.04, 32.21], [0.01, 10.75, 43.67], [-1.21, 8.91, 43.9], [1.86, 9.52, 41.46], [0.01, 10.75, 41.49], [0.01, 10.75, 39.16], [1.24, 12.59, 39.16], [1.86, 9.52, 36.84], [0.01, 10.75, 36.84], [-0.01, 10.75, 34.54], [1.85, 9.51, 34.44], [1.86, 9.51, 32.26], [0.01, 10.7, 32.35], [-3.06, 10.13, 43.67], [-4.29, 8.29, 43.9], [-1.22, 8.9, 41.46], [-3.06, 10.13, 41.49], [-3.06, 10.13, 39.16], [-1.83, 11.98, 39.16], [-1.22, 8.9, 36.84], [-3.06, 10.13, 36.84], [-3.04, 10.15, 34.52], [-1.22, 8.9, 34.46], [-1.2, 8.87, 32.09], [-3.07, 10.14, 32.23], [-5.52, 6.44, 43.67], [1.25, 12.6, 43.9], [-3.68, 5.21, 41.46], [-5.52, 6.44, 41.49], [-5.52, 6.44, 39.16], [-4.29, 8.29, 39.16], [-3.68, 5.21, 36.84], [-5.52, 6.44, 36.84], [-5.55, 6.45, 34.54], [-3.68, 5.22, 34.46], [-3.68, 5.22, 32.3], [-5.53, 6.44, 32.19], [-0.6, 13.82, 43.67], [-1.83, 11.98, 43.9], [1.24, 12.59, 41.46], [-0.6, 13.82, 41.49], [-0.6, 13.82, 39.16], [-7.37, 7.67, 39.16], [1.24, 12.59, 36.84], [-0.6, 13.82, 36.84], [-0.62, 13.81, 34.53], [1.23, 12.59, 34.45], [1.22, 12.58, 32.1], [-0.62, 13.82, 32.32], [4.32, 5.21, 43.67], [3.09, 3.37, 43.9], [-1.83, 11.98, 41.46], [4.32, 5.21, 41.49], [4.32, 5.21, 39.16], [5.55, 7.06, 39.16], [-1.83, 11.98, 36.84], [4.32, 5.21, 36.84], [4.34, 5.2, 34.52], [-1.83, 11.97, 34.47], [-1.77, 11.94, 31.73], [4.38, 5.16, 32.31], [1.24, 4.6, 43.67], [0.02, 2.75, 43.9], [3.09, 3.37, 41.46], [1.24, 4.6, 41.49], [1.24, 4.6, 39.16], [2.47, 6.44, 39.16], [3.09, 3.37, 36.84], [1.24, 4.6, 36.84], [1.23, 4.61, 34.54], [3.09, 3.37, 34.41], [3.1, 3.37, 32.17], [1.24, 4.64, 32.35], [-6.14, 9.52, 43.67], [-7.37, 7.68, 43.9], [-4.29, 8.29, 41.46], [-6.14, 9.52, 41.49], [-6.14, 9.52, 39.16], [3.09, 3.37, 39.16], [-4.29, 8.29, 36.84], [-6.14, 9.52, 36.84], [-6.15, 9.53, 34.54], [-4.29, 8.29, 34.43], [-4.3, 8.29, 32.28], [-6.14, 9.54, 32.18], [6.78, 8.9, 43.67], [5.55, 7.06, 43.9], [-7.37, 7.67, 41.46], [6.78, 8.9, 41.49], [6.78, 8.9, 39.16], [0.01, 2.75, 39.16], [-7.37, 7.67, 36.84], [6.78, 8.9, 36.84], [6.78, 8.9, 34.55], [-7.38, 7.67, 34.45], [-7.38, 7.7, 32.15], [6.75, 8.93, 32.32], [3.7, 8.29, 43.67], [2.48, 6.44, 43.9], [5.55, 7.06, 41.46], [3.7, 8.29, 41.49], [3.7, 8.29, 39.16], [4.93, 10.13, 39.16], [5.55, 7.06, 36.84], [3.7, 8.29, 36.84], [3.71, 8.27, 34.55], [5.55, 7.06, 34.41], [5.56, 7.04, 32.05], [3.71, 8.3, 32.21], [0.63, 7.67, 43.67], [-0.6, 5.83, 43.9], [2.47, 6.44, 41.46], [0.63, 7.67, 41.49], [0.63, 7.67, 39.16], [1.86, 9.52, 39.16], [2.47, 6.44, 36.84], [0.63, 7.67, 36.84], [0.62, 7.65, 34.56], [2.49, 6.44, 34.44], [2.47, 6.45, 32.18], [0.66, 7.62, 32.39], [-1.83, 3.98, 43.67], [4.94, 10.14, 43.9], [0.01, 2.75, 41.46], [-1.83, 3.98, 41.49], [-1.83, 3.98, 39.16], [-0.6, 5.83, 39.16], [0.01, 2.75, 36.84], [-1.83, 3.98, 36.84], [-1.81, 4.0, 34.56], [0.01, 2.76, 34.44], [-0.0, 2.81, 32.11], [-1.85, 4.03, 32.29], [3.09, 11.36, 43.67], [1.86, 9.52, 43.9], [4.93, 10.13, 41.46], [3.09, 11.36, 41.49], [3.09, 11.36, 39.16], [-3.68, 5.21, 39.16], [4.93, 10.13, 36.84], [3.09, 11.36, 36.84], [3.07, 11.37, 34.56], [4.93, 10.14, 34.45], [4.92, 10.14, 32.3], [3.07, 11.36, 32.17]], "largest_force_eV_per_A": 0.09}, "notes_on_the_results": {"warnings": ["Zn₃P₂'s bare levels, and so the dipole, are those of its partly filled plane, and may be far from a real surface's. So may the line-up, where the crystals hardly bond.", "The Fermi level has reached r²SCAN's own valence band, whose carriers hold it back, so the barriers are less sure. The edges are read just behind the relaxed atoms.", "The joined cell has rearranged, moving an atom of Zn in Zn₃P₂ by 4.2 Å, and another search could end elsewhere.", "The crystals have begun to react or mix, and the values include that. These atoms have lost at least half of their shortest bonds to their own crystal, and are bonded to the other: 1 Zn of Zn₃P₂ (from P to Zr)."]}, "run_times": ["structure search with the learned potential PET-MAD and D3 (316 atoms): 1,132 s on 16 vCPUs (AMD EPYC).", "r²SCAN+rVV10 potentials and edges of a bulk crystal in our DFT code (40 atoms): 21 s on 16 vCPUs (AMD EPYC).", "HSE06 band edges of a bulk crystal in our DFT code (40 atoms): 12 s on 60 vCPUs (AMD EPYC).", "r²SCAN+rVV10 relaxation of a slab in our DFT code, 5 runs (156 to 316 atoms): 203 to 2,190 s each on 16 vCPUs (AMD EPYC, Intel Xeon).", "r²SCAN+rVV10 single point of a slab in our DFT code, 5 runs (156 to 316 atoms): 84 to 758 s each on 16 vCPUs (AMD EPYC, Intel Xeon)."]}